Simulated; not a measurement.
{"formula": "Ni5GeSb", "space_group": "P4/mmm", "property": "orbital make-up of the electronic states", "method": {"name": "r²SCAN, with Löwdin's projections of the states", "program": "our DFT code", "known_error": "In our tests on 61 crystals, our DFT code and VASP agreed within 0.05 eV on a centre and 1 point on a share nine times in ten, but another choice of orbitals often changes a share by 10 to 60% of itself, and typically moves a centre by 0.1 eV, or by 0.3 for an early metal's d and 0.7 for a metal's p."}, "notes": ["Our DFT code projects the states on free atoms' orbitals, made orthogonal by Löwdin's method, and our own script averages over energy, so counts and shares are approximate.", "A shell's centre is the mean energy of the middle 80% of its filled states, over all its element's atoms, and its marks are the means around their 10% and 90% points. Its count includes its share of the bonds, so a formally empty shell has one too.", "Energies are from the Fermi level, and states are counted down to −12 eV, or −17 for Ge 4s, Ge 4p, Sb 5s and Sb 5p. A shell may have gaps between its marks, so its centre is a mean and needn't be a level. Weight in a distant band can pull a mark far out, and the centre too.", "Densities of states are of both spins, and are converged to about 5%, except beside narrow peaks and in dips. Those at the Fermi level are averaged over about 0.1 eV, so beside a steep edge they take in its tail.", "The rest of the states lies in shells that aren't named, such as most elements' outer s, or in no orbital, as between the atoms. Most metals' empty p shells aren't projected on, so their neighbours' counts and shares take in part of that weight.", "These states are calculated without spin–orbit coupling, which would split Sb 5p."], "values": {"filled_shells": {"Ni 3d": {"electrons_per_atom": 8.9, "centre_eV": -2.14, "lower_mark_eV": -4.0, "upper_mark_eV": -0.9}, "Ge 4s": {"electrons_per_atom": 1.5, "centre_eV": -10.27, "lower_mark_eV": -11.8, "upper_mark_eV": -4.7}, "Ge 4p": {"electrons_per_atom": 3.2, "centre_eV": -5.06, "lower_mark_eV": -7.1, "upper_mark_eV": -2.2}, "Sb 5s": {"electrons_per_atom": 1.6, "centre_eV": -10.67, "lower_mark_eV": -12.0, "upper_mark_eV": -6.0}, "Sb 5p": {"electrons_per_atom": 3.6, "centre_eV": -4.49, "lower_mark_eV": -6.7, "upper_mark_eV": -1.6}}, "states_at_the_fermi_level_per_eV_per_atom": 0.55, "mean_states_per_eV_per_atom_in_ranges_from_the_fermi_level": {"−1.5 to 0 eV": 1.42, "−0.3 to 0 eV": 0.36, "0 to 0.3 eV": 0.62, "0 to 1.5 eV": 0.48}, "shares_at_the_fermi_level_percent": {"Ni 3d": 72, "Ge 4p": 10, "Sb 5p": 5, "Sb 5s": 2, "the rest": 9}, "states_at_the_fermi_level_per_eV_per_atom_of_its_element": {"Ni 3d": 0.55, "Ge 4s": 0.018, "Ge 4p": 0.4, "Sb 5s": 0.077, "Sb 5p": 0.21}}, "structure": {"cell": {"a": 3.612, "c": 6.943}, "sites": [["Ni", "1a", 0, 0, 0], ["Ni", "4i", 0, 0.5, 0.2419], ["Ge", "1c", 0.5, 0.5, 0], ["Sb", "1b", 0, 0, 0.5]], "relaxed_in": "r²SCAN", "starting_structure": "a guess, made by putting other elements into a known structure and scaling its cell"}, "ground_state": {"method": "r²SCAN", "program": "our DFT code", "energy_above_hull_meV_per_atom": 59, "magnetic_order": "none"}, "notes_on_the_results": {"notes": ["Within 1.5 eV of the Fermi level the density of states, per eV and atom and averaged over about 0.1 eV, is highest (3.18) at the lower end of that range. Within 1.5 eV of the Fermi level it is lowest (0.26) at the upper end of that range."]}, "run_times": {"this_property": ["Our DFT code, r²SCAN single point with density of states (7 atoms, 500 k-points, 3,240-point k-mesh for the density of states): 30 s on 4 vCPUs (AMD EPYC)."]}}